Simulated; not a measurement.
{"series": "Thermal ALD on Ru(0001) from Ru(acac)3", "what_changes": "the co-reactant", "about": "These values are gathered from the members' own records, and the series may have further members that aren't given here. A pair of members is compared in the methods that have both. The methods disagree on it if two put it in opposite orders, each by more than any stated margin, and it's otherwise too close to tell if one is within that margin. Signs are counted likewise. A percentage is null where the mean size is within the margin. Agreement between methods doesn't show that they're right.", "quantities": [{"quantity": "the lowest temperature at which the film grows, limited or not, in K", "methods_and_checks": ["Our own mean-field simulations of thermal ALD on one face of the film, every 25 °C from 50 to 650 °C, with rate constants from plane-wave DFT: rev-vdW-DF2's structures and vibrations, and each functional's single points. Doses are 10 Pa of the precursor for 2 s and 100 Pa of each co-reactant for 10 s. optB88-vdW is close kin to rev-vdW-DF2, and RPBE has no dispersion, which can give a molecule a false barrier to landing. The model has only the film's own surface and buries free carbon only where a quantity says so, so it can miss the decomposition that ends a real window. It assumes that by-products never return, so that an uphill cycle can run, that a dose of Si or B limits itself, and that just one layer of a compound film can react in a cycle, and mixes freely. It also assumes that H and a co-reactant's own species don't crowd the precursor's, though in DFT's layers they do. Many windows rest on that, so a note gives rev-vdW-DF2's value with shared crowding where it differs. Each cycle has its own list of steps, whose choice can change a carbon-bearing precursor's growth hundreds of times, and decide whether there is any. A full layer can jam, since a step's products need their whole size in it, which can give a false lack of growth. Growth can be very sensitive to those sizes: making one residue 7% smaller cut one cycle's a hundredfold, and giving fragments that differ only in H their own sizes, in place of one, moved some onsets by over 200 K, in several functionals alike. Growth counts as the film's where it's near its composition, the precursor doesn't go on depositing with its residues, and no one foreign solid stays favoured, with over one atom a nm² of its foreign elements on the face, through all the doses (in unlimited growth, the precursor's) of the last cycle, or of most of the last ones where they swing. One usually is after some dose, so a real film may be impure. Growth doesn't count as self-limited where a longer dose of the precursor, or of a co-reactant with Al or Zn, was found to raise the deposit steeply, to several layers. All four functionals put every checked deposition from a halide, a carbonyl or RuO4 too far uphill, by about half of its enthalpy's mean size, so a lack of growth, or etching, may be false even where they agree. This model missed our pass mark against published processes (70% of each outcome right, and temperatures within 50 K, better than guessing their median and 75% in order). So did an earlier version, whose cases guided its changes. It ran at its own doses, on flat faces, and is fitted to no case, but wasn't built blind to any. Growth counted, self-limited or not, at any temperature that the paper tried, unless one foreign solid stayed favoured. The figures are rev-vdW-DF2's. Its new cases are too few for a pass. Of 6 processes that grew the metal, it grew it in 3, but all of those are just old cases with one more dose. In 6 that grew an oxide or a nitride, it grew no metal, but nothing else either. For 7 precursors, its temperatures of decomposition were a mean 219 K from the published ones (42% of the absolute temperature; +162 K with its sign), or 120 K (23%; +40 K) if their carbon can become graphite, against 85 K for guessing their median. Many of the published ones are only upper bounds, and one is disputed. On the old cases, which are no test of the changes, it grew the metal in 19 of the 24 that did (RPBE in 4, and rev-vdW-DF2 in 2 if every adsorbate crowds every other), and wrongly in 3 of the 11 that didn't. It was off by 78 K (16%; +58 K) in 18 lowest reported temperatures of growth, against 47 K for guessing, and by 267 K (50%; +255 K) in 8 of decomposition, or 126 K (24%; +37 K) with graphite, against 86 K. Temperatures outside 50 to 650 °C count as those ends, and without graphite 9 of the 15 precursors didn't decompose below 650 °C. Most of the processes that grew the metal burn the ligands of Ru, Rh or Ir, and none confirms the model's growth from a chloride, or of a silicide or an aluminide. The model also missed our pass mark on published processes for Co, Cu, Ni, Pt, W and four nitrides, with no silicide or aluminide among them. They were listed beforehand, but the model was then changed after runs on closely related cycles, and a few weren't calculated. In rev-vdW-DF2 it grew the metal in 13 of 15 that did (7 if every adsorbate crowds every other, and 4 in RPBE), though two of those were only a Cu precursor's own decomposition. The count stayed at 13 until more of nitrogen's steps were added, which made it 14, but that came after these results had been seen, so the gain is no test. It grew the metal in just 2 of 12 more that had been set aside as poorer tests. It grew a conducting nitride in 2 of 10 that did, and only from 450 °C. Of 28 that gave an oxide, another nitride or nothing, it wrongly grew the conductor in 11 (4 with that crowding), and nothing in 14. With O₂ or O₃ as the only co-reactant, all 12 processes of Co, Cu, Ni and W really gave oxides, but it gave the metal in 7. It was off by a mean 122 K (23% of the absolute temperature; +89 K with its sign) in 11 lowest reported temperatures of growth, most of all on the nitrides, against 79 K for guessing their median. In 11 temperatures of decomposition, many only bounds and none on Cu or Ni, it was off by 264 K (51%; +264 K), or 135 K (26%; +84 K) with graphite, against 66 K. Those figures count as 650 °C the 2 that didn't grow below that, and the 7 that didn't decompose (1 with graphite)."], "members": [{"member": "(CH3)2NNH2", "note": "None up to 923 K in rev-vdW-DF2, r²SCAN+rVV10, optB88-vdW and RPBE. With shared crowding, 773 K. The cycles already deposit from 673 K in rev-vdW-DF2 (solid C), 698 K in r²SCAN+rVV10 (solid C) and 623 K in optB88-vdW (solid C), and only the favouring of that solid keeps this from counting. How much of it would form wasn't calculated. The precursor's carbon has no sink in the model's main runs, so any that stays shuts the face, and limits the growth by assumption. A lack of deposition by the precursor alone, or a window's upper end, is therefore no sign that it's stable. In the other limit, if its carbon can also become graphite with no barrier, which may be too easy, the precursor alone first goes on depositing at 175 °C in rev-vdW-DF2. Only bare C atoms and chains become graphite, so any other fragments can jam the face, and delay that by over 100 K."}, {"member": "(CH3)3CNH2", "note": "None up to 923 K in rev-vdW-DF2, r²SCAN+rVV10, optB88-vdW and RPBE. The precursor's carbon has no sink in the model's main runs, so any that stays shuts the face, and limits the growth by assumption. A lack of deposition by the precursor alone, or a window's upper end, is therefore no sign that it's stable. In the other limit, if its carbon can also become graphite with no barrier, which may be too easy, the precursor alone first goes on depositing at 175 °C in rev-vdW-DF2. Only bare C atoms and chains become graphite, so any other fragments can jam the face, and delay that by over 100 K."}, {"member": "Al(CH3)3", "note": "None up to 923 K in rev-vdW-DF2, r²SCAN+rVV10, optB88-vdW and RPBE. The precursor's carbon has no sink in the model's main runs, so any that stays shuts the face, and limits the growth by assumption. A lack of deposition by the precursor alone, or a window's upper end, is therefore no sign that it's stable. In the other limit, if its carbon can also become graphite with no barrier, which may be too easy, the precursor alone first goes on depositing at 175 °C in rev-vdW-DF2. Only bare C atoms and chains become graphite, so any other fragments can jam the face, and delay that by over 100 K."}, {"member": "AlH3(N(CH3)3)", "note": "None up to 923 K in rev-vdW-DF2, r²SCAN+rVV10, optB88-vdW and RPBE. The precursor's carbon has no sink in the model's main runs, so any that stays shuts the face, and limits the growth by assumption. A lack of deposition by the precursor alone, or a window's upper end, is therefore no sign that it's stable. In the other limit, if its carbon can also become graphite with no barrier, which may be too easy, the precursor alone first goes on depositing at 175 °C in rev-vdW-DF2. Only bare C atoms and chains become graphite, so any other fragments can jam the face, and delay that by over 100 K."}, {"member": "B2H6", "note": "None up to 923 K in rev-vdW-DF2, r²SCAN+rVV10, optB88-vdW and RPBE. The precursor's carbon has no sink in the model's main runs, so any that stays shuts the face, and limits the growth by assumption. A lack of deposition by the precursor alone, or a window's upper end, is therefore no sign that it's stable. In the other limit, if its carbon can also become graphite with no barrier, which may be too easy, the precursor alone first goes on depositing at 175 °C in rev-vdW-DF2. Only bare C atoms and chains become graphite, so any other fragments can jam the face, and delay that by over 100 K."}, {"member": "CH3CH(CH3)OH", "note": "None up to 923 K in rev-vdW-DF2, r²SCAN+rVV10, optB88-vdW and RPBE. The precursor's carbon has no sink in the model's main runs, so any that stays shuts the face, and limits the growth by assumption. A lack of deposition by the precursor alone, or a window's upper end, is therefore no sign that it's stable. In the other limit, if its carbon can also become graphite with no barrier, which may be too easy, the precursor alone first goes on depositing at 175 °C in rev-vdW-DF2. Only bare C atoms and chains become graphite, so any other fragments can jam the face, and delay that by over 100 K."}, {"member": "CH3CH2I and then H2", "note": "None up to 923 K in rev-vdW-DF2, optB88-vdW and RPBE. The cycles already deposit from 473 K in rev-vdW-DF2 (solid C), 473 K in r²SCAN+rVV10 (solid C) and 473 K in optB88-vdW (solid C), and only the favouring of that solid keeps this from counting. How much of it would form wasn't calculated. The precursor's carbon has no sink in the model's main runs, so any that stays shuts the face, and limits the growth by assumption. A lack of deposition by the precursor alone, or a window's upper end, is therefore no sign that it's stable. In the other limit, if its carbon can also become graphite with no barrier, which may be too easy, the precursor alone first goes on depositing at 175 °C in rev-vdW-DF2. Only bare C atoms and chains become graphite, so any other fragments can jam the face, and delay that by over 100 K.", "r²SCAN+rVV10": 573.0}, {"member": "CH3CH2OH", "note": "None up to 923 K in rev-vdW-DF2, r²SCAN+rVV10, optB88-vdW and RPBE. The precursor's carbon has no sink in the model's main runs, so any that stays shuts the face, and limits the growth by assumption. A lack of deposition by the precursor alone, or a window's upper end, is therefore no sign that it's stable. In the other limit, if its carbon can also become graphite with no barrier, which may be too easy, the precursor alone first goes on depositing at 175 °C in rev-vdW-DF2. Only bare C atoms and chains become graphite, so any other fragments can jam the face, and delay that by over 100 K."}, {"member": "CH3OH", "note": "None up to 923 K in rev-vdW-DF2, r²SCAN+rVV10, optB88-vdW and RPBE. The precursor's carbon has no sink in the model's main runs, so any that stays shuts the face, and limits the growth by assumption. A lack of deposition by the precursor alone, or a window's upper end, is therefore no sign that it's stable. In the other limit, if its carbon can also become graphite with no barrier, which may be too easy, the precursor alone first goes on depositing at 175 °C in rev-vdW-DF2. Only bare C atoms and chains become graphite, so any other fragments can jam the face, and delay that by over 100 K."}, {"member": "H2", "note": "None up to 923 K in rev-vdW-DF2, optB88-vdW and RPBE. The cycles already deposit from 473 K in rev-vdW-DF2 (solid C), 473 K in r²SCAN+rVV10 (solid C) and 473 K in optB88-vdW (solid C), and only the favouring of that solid keeps this from counting. How much of it would form wasn't calculated. The precursor's carbon has no sink in the model's main runs, so any that stays shuts the face, and limits the growth by assumption. A lack of deposition by the precursor alone, or a window's upper end, is therefore no sign that it's stable. In the other limit, if its carbon can also become graphite with no barrier, which may be too easy, the precursor alone first goes on depositing at 175 °C in rev-vdW-DF2. Only bare C atoms and chains become graphite, so any other fragments can jam the face, and delay that by over 100 K.", "r²SCAN+rVV10": 573.0}, {"member": "H2O", "note": "None up to 923 K in RPBE. With shared crowding, none. The cycles already deposit from 498 K in rev-vdW-DF2 (solid C), 523 K in r²SCAN+rVV10 (solid C) and 498 K in optB88-vdW (solid C), and only the favouring of that solid keeps this from counting. How much of it would form wasn't calculated. At 350 °C rev-vdW-DF2 favours solid C after Ru(acac)3, by 0.81 eV an atom; and RuO2 after H2O, by 0.19 eV an atom. The model keeps such atoms on top, for another dose to remove, so a real film may be less pure, or that solid. The precursor's carbon has no sink in the model's main runs, so any that stays shuts the face, and limits the growth by assumption. A lack of deposition by the precursor alone, or a window's upper end, is therefore no sign that it's stable. In the other limit, if its carbon can also become graphite with no barrier, which may be too easy, the precursor alone first goes on depositing at 175 °C in rev-vdW-DF2. Only bare C atoms and chains become graphite, so any other fragments can jam the face, and delay that by over 100 K.", "rev-vdW-DF2": 548.0, "r²SCAN+rVV10": 573.0, "optB88-vdW": 573.0}, {"member": "HCHO", "note": "None up to 923 K in rev-vdW-DF2, r²SCAN+rVV10, optB88-vdW and RPBE. The cycles already deposit from 573 K in r²SCAN+rVV10 (solid C) and 848 K in optB88-vdW (solid C), and only the favouring of that solid keeps this from counting. How much of it would form wasn't calculated. The precursor's carbon has no sink in the model's main runs, so any that stays shuts the face, and limits the growth by assumption. A lack of deposition by the precursor alone, or a window's upper end, is therefore no sign that it's stable. In the other limit, if its carbon can also become graphite with no barrier, which may be too easy, the precursor alone first goes on depositing at 175 °C in rev-vdW-DF2. Only bare C atoms and chains become graphite, so any other fragments can jam the face, and delay that by over 100 K."}, {"member": "HCOOH", "note": "None up to 923 K in RPBE. With shared crowding, none. The cycles already deposit from 548 K in rev-vdW-DF2 (solid C), 548 K in r²SCAN+rVV10 (solid C) and 548 K in optB88-vdW (solid C), and only the favouring of that solid keeps this from counting. How much of it would form wasn't calculated. At 400 °C rev-vdW-DF2 favours solid C after Ru(acac)3, by 0.80 eV an atom. The model keeps such atoms on top, for another dose to remove, so a real film may be less pure, or that solid. The precursor's carbon has no sink in the model's main runs, so any that stays shuts the face, and limits the growth by assumption. A lack of deposition by the precursor alone, or a window's upper end, is therefore no sign that it's stable. In the other limit, if its carbon can also become graphite with no barrier, which may be too easy, the precursor alone first goes on depositing at 175 °C in rev-vdW-DF2. Only bare C atoms and chains become graphite, so any other fragments can jam the face, and delay that by over 100 K.", "rev-vdW-DF2": 648.0, "r²SCAN+rVV10": 673.0, "optB88-vdW": 623.0}, {"member": "HI and then H2", "note": "None up to 923 K in rev-vdW-DF2, optB88-vdW and RPBE. The cycles already deposit from 473 K in rev-vdW-DF2 (solid C), 473 K in r²SCAN+rVV10 (solid C) and 473 K in optB88-vdW (solid C), and only the favouring of that solid keeps this from counting. How much of it would form wasn't calculated. The precursor's carbon has no sink in the model's main runs, so any that stays shuts the face, and limits the growth by assumption. A lack of deposition by the precursor alone, or a window's upper end, is therefore no sign that it's stable. In the other limit, if its carbon can also become graphite with no barrier, which may be too easy, the precursor alone first goes on depositing at 175 °C in rev-vdW-DF2. Only bare C atoms and chains become graphite, so any other fragments can jam the face, and delay that by over 100 K.", "r²SCAN+rVV10": 573.0}, {"member": "N2H4", "note": "None up to 923 K in RPBE. With shared crowding, 773 K. The cycles already deposit from 523 K in rev-vdW-DF2 (solid C), 573 K in r²SCAN+rVV10 (solid C) and 523 K in optB88-vdW (solid C), and only the favouring of that solid keeps this from counting. How much of it would form wasn't calculated. At 350 °C rev-vdW-DF2 favours solid C after Ru(acac)3, by 0.81 eV an atom. The model keeps such atoms on top, for another dose to remove, so a real film may be less pure, or that solid. The precursor's carbon has no sink in the model's main runs, so any that stays shuts the face, and limits the growth by assumption. A lack of deposition by the precursor alone, or a window's upper end, is therefore no sign that it's stable. In the other limit, if its carbon can also become graphite with no barrier, which may be too easy, the precursor alone first goes on depositing at 175 °C in rev-vdW-DF2. Only bare C atoms and chains become graphite, so any other fragments can jam the face, and delay that by over 100 K.", "rev-vdW-DF2": 573.0, "r²SCAN+rVV10": 623.0, "optB88-vdW": 548.0}, {"member": "N2O", "note": "None up to 923 K in RPBE. With shared crowding, none. The cycles already deposit from 473 K in rev-vdW-DF2 (solid C), 498 K in r²SCAN+rVV10 (solid C) and 473 K in optB88-vdW (solid C), and only the favouring of that solid keeps this from counting. How much of it would form wasn't calculated. At 350 °C rev-vdW-DF2 favours solid C after Ru(acac)3, by 0.81 eV an atom; and RuO2 after N2O, by 0.04 eV an atom. The model keeps such atoms on top, for another dose to remove, so a real film may be less pure, or that solid. The precursor's carbon has no sink in the model's main runs, so any that stays shuts the face, and limits the growth by assumption. A lack of deposition by the precursor alone, or a window's upper end, is therefore no sign that it's stable. In the other limit, if its carbon can also become graphite with no barrier, which may be too easy, the precursor alone first goes on depositing at 175 °C in rev-vdW-DF2. Only bare C atoms and chains become graphite, so any other fragments can jam the face, and delay that by over 100 K.", "rev-vdW-DF2": 573.0, "r²SCAN+rVV10": 598.0, "optB88-vdW": 573.0}, {"member": "NH3", "note": "None up to 923 K in RPBE. With shared crowding, 773 K. The cycles already deposit from 598 K in rev-vdW-DF2 (solid C), 623 K in r²SCAN+rVV10 (solid C) and 598 K in optB88-vdW (solid C), and only the favouring of that solid keeps this from counting. How much of it would form wasn't calculated. At 400 °C rev-vdW-DF2 favours solid C after Ru(acac)3, by 0.80 eV an atom. The model keeps such atoms on top, for another dose to remove, so a real film may be less pure, or that solid. The precursor's carbon has no sink in the model's main runs, so any that stays shuts the face, and limits the growth by assumption. A lack of deposition by the precursor alone, or a window's upper end, is therefore no sign that it's stable. In the other limit, if its carbon can also become graphite with no barrier, which may be too easy, the precursor alone first goes on depositing at 175 °C in rev-vdW-DF2. Only bare C atoms and chains become graphite, so any other fragments can jam the face, and delay that by over 100 K. At 325 °C in rev-vdW-DF2; 300 °C in optB88-vdW the cycles don't settle, but swing, and their mean is given. Such swings need the model's uniform layer, and may not be real.", "rev-vdW-DF2": 648.0, "r²SCAN+rVV10": 698.0, "optB88-vdW": 648.0}, {"member": "NH3 and then H2", "note": "None up to 923 K in RPBE. With shared crowding, 723 K. The cycles already deposit from 473 K in rev-vdW-DF2 (solid C), 473 K in r²SCAN+rVV10 (solid C) and 473 K in optB88-vdW (solid C), and only the favouring of that solid keeps this from counting. How much of it would form wasn't calculated. At 375 °C rev-vdW-DF2 favours solid C after Ru(acac)3, by 0.82 eV an atom. The model keeps such atoms on top, for another dose to remove, so a real film may be less pure, or that solid. The precursor's carbon has no sink in the model's main runs, so any that stays shuts the face, and limits the growth by assumption. A lack of deposition by the precursor alone, or a window's upper end, is therefore no sign that it's stable. In the other limit, if its carbon can also become graphite with no barrier, which may be too easy, the precursor alone first goes on depositing at 175 °C in rev-vdW-DF2. Only bare C atoms and chains become graphite, so any other fragments can jam the face, and delay that by over 100 K.", "rev-vdW-DF2": 623.0, "r²SCAN+rVV10": 573.0, "optB88-vdW": 623.0}, {"member": "O2", "note": "None up to 923 K in RPBE. With shared crowding, none. The cycles already deposit from 423 K in rev-vdW-DF2 (solid RuO2), 448 K in r²SCAN+rVV10 (solid RuO2) and 448 K in optB88-vdW (solid RuO2), and only the favouring of that solid keeps this from counting. How much of it would form wasn't calculated. At 300 °C rev-vdW-DF2 favours solid C after Ru(acac)3, by 0.80 eV an atom; and RuO2 after O2, by 0.68 eV an atom. The model keeps such atoms on top, for another dose to remove, so a real film may be less pure, or that solid. The precursor's carbon has no sink in the model's main runs, so any that stays shuts the face, and limits the growth by assumption. A lack of deposition by the precursor alone, or a window's upper end, is therefore no sign that it's stable. In the other limit, if its carbon can also become graphite with no barrier, which may be too easy, the precursor alone first goes on depositing at 175 °C in rev-vdW-DF2. Only bare C atoms and chains become graphite, so any other fragments can jam the face, and delay that by over 100 K. RuO2 leaves as fast as its vapour pressure in the model allows at 500 °C in RPBE. That rate is an upper bound, and the pressure can be several powers of ten off, so any etching, onset or end of growth there is unsure. Up to 400 °C the film is etched as RuO4 in only some functionals (350 to 400 °C in RPBE), so that may be their error.", "rev-vdW-DF2": 448.0, "r²SCAN+rVV10": 473.0, "optB88-vdW": 473.0}, {"member": "O2 and then CH3OH", "note": "None up to 923 K in RPBE. With shared crowding, 673 K. At 300 °C rev-vdW-DF2 favours solid C after Ru(acac)3, by 0.82 eV an atom; and RuO2 after O2, by 0.68 eV an atom; and C after CH3OH, by 0.35 eV an atom. The model keeps such atoms on top, for another dose to remove, so a real film may be less pure, or that solid. The precursor's carbon has no sink in the model's main runs, so any that stays shuts the face, and limits the growth by assumption. A lack of deposition by the precursor alone, or a window's upper end, is therefore no sign that it's stable. In the other limit, if its carbon can also become graphite with no barrier, which may be too easy, the precursor alone first goes on depositing at 175 °C in rev-vdW-DF2. Only bare C atoms and chains become graphite, so any other fragments can jam the face, and delay that by over 100 K. RuO2 leaves as fast as its vapour pressure in the model allows at 500 °C in RPBE. That rate is an upper bound, and the pressure can be several powers of ten off, so any etching, onset or end of growth there is unsure. Up to 400 °C the film is etched as RuO4 in only some functionals (325 to 400 °C in RPBE), so that may be their error.", "rev-vdW-DF2": 473.0, "r²SCAN+rVV10": 498.0, "optB88-vdW": 423.0}, {"member": "O2 and then H2", "note": "None up to 923 K in RPBE. With shared crowding, 573 K. The cycles already deposit from 423 K in optB88-vdW (solid RuO2), and only the favouring of that solid keeps this from counting. How much of it would form wasn't calculated. At 275 °C rev-vdW-DF2 favours solid C after Ru(acac)3, by 0.83 eV an atom; and RuO2 after O2, by 0.70 eV an atom. The model keeps such atoms on top, for another dose to remove, so a real film may be less pure, or that solid. The precursor's carbon has no sink in the model's main runs, so any that stays shuts the face, and limits the growth by assumption. A lack of deposition by the precursor alone, or a window's upper end, is therefore no sign that it's stable. In the other limit, if its carbon can also become graphite with no barrier, which may be too easy, the precursor alone first goes on depositing at 175 °C in rev-vdW-DF2. Only bare C atoms and chains become graphite, so any other fragments can jam the face, and delay that by over 100 K. RuO2 leaves as fast as its vapour pressure in the model allows at 500 °C in RPBE. That rate is an upper bound, and the pressure can be several powers of ten off, so any etching, onset or end of growth there is unsure. Up to 400 °C the film is etched as RuO4 in only some functionals (350 to 400 °C in RPBE), so that may be their error.", "rev-vdW-DF2": 423.0, "r²SCAN+rVV10": 448.0, "optB88-vdW": 448.0}, {"member": "O2 and then NH3", "note": "None up to 923 K in RPBE. With shared crowding, 898 K. The cycles already deposit from 448 K in r²SCAN+rVV10 (solid RuO2) and 423 K in optB88-vdW (solid RuO2), and only the favouring of that solid keeps this from counting. How much of it would form wasn't calculated. At 275 °C rev-vdW-DF2 favours solid C after Ru(acac)3, by 0.81 eV an atom; and RuO2 after O2, by 0.70 eV an atom; and RuO2 after NH3, by 0.45 eV an atom. The model keeps such atoms on top, for another dose to remove, so a real film may be less pure, or that solid. The precursor's carbon has no sink in the model's main runs, so any that stays shuts the face, and limits the growth by assumption. A lack of deposition by the precursor alone, or a window's upper end, is therefore no sign that it's stable. In the other limit, if its carbon can also become graphite with no barrier, which may be too easy, the precursor alone first goes on depositing at 175 °C in rev-vdW-DF2. Only bare C atoms and chains become graphite, so any other fragments can jam the face, and delay that by over 100 K. RuO2 leaves as fast as its vapour pressure in the model allows at 500 °C in RPBE. That rate is an upper bound, and the pressure can be several powers of ten off, so any etching, onset or end of growth there is unsure. Up to 400 °C the film is etched as RuO4 in only some functionals (350 to 400 °C in RPBE), so that may be their error.", "rev-vdW-DF2": 423.0, "r²SCAN+rVV10": 473.0, "optB88-vdW": 473.0}, {"member": "O3", "note": "None up to 923 K in RPBE. With shared crowding, none. The cycles already deposit from 423 K in rev-vdW-DF2 (solid RuO2), 448 K in r²SCAN+rVV10 (solid RuO2) and 448 K in optB88-vdW (solid RuO2), and only the favouring of that solid keeps this from counting. How much of it would form wasn't calculated. At 300 °C rev-vdW-DF2 favours solid C after Ru(acac)3, by 0.80 eV an atom; and RuO2 after O3, by 0.80 eV an atom. The model keeps such atoms on top, for another dose to remove, so a real film may be less pure, or that solid. The precursor's carbon has no sink in the model's main runs, so any that stays shuts the face, and limits the growth by assumption. A lack of deposition by the precursor alone, or a window's upper end, is therefore no sign that it's stable. In the other limit, if its carbon can also become graphite with no barrier, which may be too easy, the precursor alone first goes on depositing at 175 °C in rev-vdW-DF2. Only bare C atoms and chains become graphite, so any other fragments can jam the face, and delay that by over 100 K. Up to 400 °C the film is etched as RuO4 in only some functionals (350 to 400 °C in RPBE), so that may be their error.", "rev-vdW-DF2": 448.0, "r²SCAN+rVV10": 473.0, "optB88-vdW": 473.0}, {"member": "O3 and then H2", "note": "None up to 923 K in RPBE. With shared crowding, 598 K. The cycles already deposit from 423 K in optB88-vdW (solid RuO2), and only the favouring of that solid keeps this from counting. How much of it would form wasn't calculated. At 275 °C rev-vdW-DF2 favours solid C after Ru(acac)3, by 0.83 eV an atom; and RuO2 after O3, by 0.82 eV an atom. The model keeps such atoms on top, for another dose to remove, so a real film may be less pure, or that solid. The precursor's carbon has no sink in the model's main runs, so any that stays shuts the face, and limits the growth by assumption. A lack of deposition by the precursor alone, or a window's upper end, is therefore no sign that it's stable. In the other limit, if its carbon can also become graphite with no barrier, which may be too easy, the precursor alone first goes on depositing at 175 °C in rev-vdW-DF2. Only bare C atoms and chains become graphite, so any other fragments can jam the face, and delay that by over 100 K. Up to 400 °C the film is etched as RuO4 in only some functionals (350 to 400 °C in RPBE), so that may be their error.", "rev-vdW-DF2": 423.0, "r²SCAN+rVV10": 448.0, "optB88-vdW": 448.0}, {"member": "Si2H6", "note": "None up to 923 K in rev-vdW-DF2, r²SCAN+rVV10, optB88-vdW and RPBE. The precursor's carbon has no sink in the model's main runs, so any that stays shuts the face, and limits the growth by assumption. A lack of deposition by the precursor alone, or a window's upper end, is therefore no sign that it's stable. In the other limit, if its carbon can also become graphite with no barrier, which may be too easy, the precursor alone first goes on depositing at 175 °C in rev-vdW-DF2. Only bare C atoms and chains become graphite, so any other fragments can jam the face, and delay that by over 100 K."}, {"member": "SiH(CH3)3", "note": "None up to 923 K in rev-vdW-DF2, r²SCAN+rVV10, optB88-vdW and RPBE. The precursor's carbon has no sink in the model's main runs, so any that stays shuts the face, and limits the growth by assumption. A lack of deposition by the precursor alone, or a window's upper end, is therefore no sign that it's stable. In the other limit, if its carbon can also become graphite with no barrier, which may be too easy, the precursor alone first goes on depositing at 175 °C in rev-vdW-DF2. Only bare C atoms and chains become graphite, so any other fragments can jam the face, and delay that by over 100 K."}, {"member": "SiH4", "note": "None up to 923 K in rev-vdW-DF2, r²SCAN+rVV10, optB88-vdW and RPBE. The precursor's carbon has no sink in the model's main runs, so any that stays shuts the face, and limits the growth by assumption. A lack of deposition by the precursor alone, or a window's upper end, is therefore no sign that it's stable. In the other limit, if its carbon can also become graphite with no barrier, which may be too easy, the precursor alone first goes on depositing at 175 °C in rev-vdW-DF2. Only bare C atoms and chains become graphite, so any other fragments can jam the face, and delay that by over 100 K."}, {"member": "Zn(C2H5)2", "note": "None up to 923 K in rev-vdW-DF2, r²SCAN+rVV10, optB88-vdW and RPBE. The precursor's carbon has no sink in the model's main runs, so any that stays shuts the face, and limits the growth by assumption. A lack of deposition by the precursor alone, or a window's upper end, is therefore no sign that it's stable. In the other limit, if its carbon can also become graphite with no barrier, which may be too easy, the precursor alone first goes on depositing at 175 °C in rev-vdW-DF2. Only bare C atoms and chains become graphite, so any other fragments can jam the face, and delay that by over 100 K. In r²SCAN+rVV10 the equations couldn't be integrated at some temperatures up to 400 °C, which count as giving no growth. Zn leaves as fast as its vapour pressure in the model allows at 50 to 100 °C in rev-vdW-DF2; 200 to 275 and 325 to 650 °C in r²SCAN+rVV10. That rate is an upper bound, and the pressure can be several powers of ten off, so any etching, onset or end of growth there is unsure."}, {"member": "chd", "note": "None up to 923 K in rev-vdW-DF2, r²SCAN+rVV10, optB88-vdW and RPBE. In rev-vdW-DF2, r²SCAN+rVV10 and optB88-vdW it may lie at a temperature above 673 K whose equations couldn't be integrated. The precursor's carbon has no sink in the model's main runs, so any that stays shuts the face, and limits the growth by assumption. A lack of deposition by the precursor alone, or a window's upper end, is therefore no sign that it's stable. In the other limit, if its carbon can also become graphite with no barrier, which may be too easy, the precursor alone first goes on depositing at 175 °C in rev-vdW-DF2. Only bare C atoms and chains become graphite, so any other fragments can jam the face, and delay that by over 100 K."}], "agreement": {"margin": 25.0, "all methods": {"on_each_member's_sign": {"agree": 12, "disagree": 0}, "on_each_pair's_order": {"agree": 42, "disagree": 2, "too_close_to_tell": 22}}, "rev-vdW-DF2 against r²SCAN+rVV10": {"on_each_member's_sign": {"agree": 12, "disagree": 0}, "on_each_pair's_order": {"agree": 44, "disagree": 1, "too_close_to_tell": 21}, "mean_difference": -25.0, "mean_absolute_difference_as_percent_of_the_mean_size": 6.1, "mean_absolute_difference_in_changes_between_members_as_percent_of_their_mean_size": 22.0}, "optB88-vdW against r²SCAN+rVV10": {"on_each_member's_sign": {"agree": 12, "disagree": 0}, "on_each_pair's_order": {"agree": 42, "disagree": 1, "too_close_to_tell": 23}, "mean_difference": -18.8, "mean_absolute_difference_as_percent_of_the_mean_size": 5.0, "mean_absolute_difference_in_changes_between_members_as_percent_of_their_mean_size": 39.9}}}, {"quantity": "the width of the film's window of self-limited growth up to 400 °C, in K (25 for each temperature in it)", "methods_and_checks": ["Our own mean-field simulations of thermal ALD on one face of the film, every 25 °C from 50 to 650 °C, with rate constants from plane-wave DFT: rev-vdW-DF2's structures and vibrations, and each functional's single points. Doses are 10 Pa of the precursor for 2 s and 100 Pa of each co-reactant for 10 s. optB88-vdW is close kin to rev-vdW-DF2, and RPBE has no dispersion, which can give a molecule a false barrier to landing. The model has only the film's own surface and buries free carbon only where a quantity says so, so it can miss the decomposition that ends a real window. It assumes that by-products never return, so that an uphill cycle can run, that a dose of Si or B limits itself, and that just one layer of a compound film can react in a cycle, and mixes freely. It also assumes that H and a co-reactant's own species don't crowd the precursor's, though in DFT's layers they do. Many windows rest on that, so a note gives rev-vdW-DF2's value with shared crowding where it differs. Each cycle has its own list of steps, whose choice can change a carbon-bearing precursor's growth hundreds of times, and decide whether there is any. A full layer can jam, since a step's products need their whole size in it, which can give a false lack of growth. Growth can be very sensitive to those sizes: making one residue 7% smaller cut one cycle's a hundredfold, and giving fragments that differ only in H their own sizes, in place of one, moved some onsets by over 200 K, in several functionals alike. Growth counts as the film's where it's near its composition, the precursor doesn't go on depositing with its residues, and no one foreign solid stays favoured, with over one atom a nm² of its foreign elements on the face, through all the doses (in unlimited growth, the precursor's) of the last cycle, or of most of the last ones where they swing. One usually is after some dose, so a real film may be impure. Growth doesn't count as self-limited where a longer dose of the precursor, or of a co-reactant with Al or Zn, was found to raise the deposit steeply, to several layers. All four functionals put every checked deposition from a halide, a carbonyl or RuO4 too far uphill, by about half of its enthalpy's mean size, so a lack of growth, or etching, may be false even where they agree. This model missed our pass mark against published processes (70% of each outcome right, and temperatures within 50 K, better than guessing their median and 75% in order). So did an earlier version, whose cases guided its changes. It ran at its own doses, on flat faces, and is fitted to no case, but wasn't built blind to any. Growth counted, self-limited or not, at any temperature that the paper tried, unless one foreign solid stayed favoured. The figures are rev-vdW-DF2's. Its new cases are too few for a pass. Of 6 processes that grew the metal, it grew it in 3, but all of those are just old cases with one more dose. In 6 that grew an oxide or a nitride, it grew no metal, but nothing else either. For 7 precursors, its temperatures of decomposition were a mean 219 K from the published ones (42% of the absolute temperature; +162 K with its sign), or 120 K (23%; +40 K) if their carbon can become graphite, against 85 K for guessing their median. Many of the published ones are only upper bounds, and one is disputed. On the old cases, which are no test of the changes, it grew the metal in 19 of the 24 that did (RPBE in 4, and rev-vdW-DF2 in 2 if every adsorbate crowds every other), and wrongly in 3 of the 11 that didn't. It was off by 78 K (16%; +58 K) in 18 lowest reported temperatures of growth, against 47 K for guessing, and by 267 K (50%; +255 K) in 8 of decomposition, or 126 K (24%; +37 K) with graphite, against 86 K. Temperatures outside 50 to 650 °C count as those ends, and without graphite 9 of the 15 precursors didn't decompose below 650 °C. Most of the processes that grew the metal burn the ligands of Ru, Rh or Ir, and none confirms the model's growth from a chloride, or of a silicide or an aluminide. The model also missed our pass mark on published processes for Co, Cu, Ni, Pt, W and four nitrides, with no silicide or aluminide among them. They were listed beforehand, but the model was then changed after runs on closely related cycles, and a few weren't calculated. In rev-vdW-DF2 it grew the metal in 13 of 15 that did (7 if every adsorbate crowds every other, and 4 in RPBE), though two of those were only a Cu precursor's own decomposition. The count stayed at 13 until more of nitrogen's steps were added, which made it 14, but that came after these results had been seen, so the gain is no test. It grew the metal in just 2 of 12 more that had been set aside as poorer tests. It grew a conducting nitride in 2 of 10 that did, and only from 450 °C. Of 28 that gave an oxide, another nitride or nothing, it wrongly grew the conductor in 11 (4 with that crowding), and nothing in 14. With O₂ or O₃ as the only co-reactant, all 12 processes of Co, Cu, Ni and W really gave oxides, but it gave the metal in 7. It was off by a mean 122 K (23% of the absolute temperature; +89 K with its sign) in 11 lowest reported temperatures of growth, most of all on the nitrides, against 79 K for guessing their median. In 11 temperatures of decomposition, many only bounds and none on Cu or Ni, it was off by 264 K (51%; +264 K), or 135 K (26%; +84 K) with graphite, against 66 K. Those figures count as 650 °C the 2 that didn't grow below that, and the 7 that didn't decompose (1 with graphite)."], "members": [{"member": "(CH3)2NNH2", "note": "The precursor's carbon has no sink in the model's main runs, so any that stays shuts the face, and limits the growth by assumption. A lack of deposition by the precursor alone, or a window's upper end, is therefore no sign that it's stable. In the other limit, if its carbon can also become graphite with no barrier, which may be too easy, the precursor alone first goes on depositing at 175 °C in rev-vdW-DF2. Only bare C atoms and chains become graphite, so any other fragments can jam the face, and delay that by over 100 K.", "rev-vdW-DF2": 0.0, "r²SCAN+rVV10": 0.0, "optB88-vdW": 0.0, "RPBE": 0.0}, {"member": "(CH3)3CNH2", "note": "The precursor's carbon has no sink in the model's main runs, so any that stays shuts the face, and limits the growth by assumption. A lack of deposition by the precursor alone, or a window's upper end, is therefore no sign that it's stable. In the other limit, if its carbon can also become graphite with no barrier, which may be too easy, the precursor alone first goes on depositing at 175 °C in rev-vdW-DF2. Only bare C atoms and chains become graphite, so any other fragments can jam the face, and delay that by over 100 K.", "rev-vdW-DF2": 0.0, "r²SCAN+rVV10": 0.0, "optB88-vdW": 0.0, "RPBE": 0.0}, {"member": "Al(CH3)3", "note": "The precursor's carbon has no sink in the model's main runs, so any that stays shuts the face, and limits the growth by assumption. A lack of deposition by the precursor alone, or a window's upper end, is therefore no sign that it's stable. In the other limit, if its carbon can also become graphite with no barrier, which may be too easy, the precursor alone first goes on depositing at 175 °C in rev-vdW-DF2. Only bare C atoms and chains become graphite, so any other fragments can jam the face, and delay that by over 100 K.", "rev-vdW-DF2": 0.0, "r²SCAN+rVV10": 0.0, "optB88-vdW": 0.0, "RPBE": 0.0}, {"member": "AlH3(N(CH3)3)", "note": "The precursor's carbon has no sink in the model's main runs, so any that stays shuts the face, and limits the growth by assumption. A lack of deposition by the precursor alone, or a window's upper end, is therefore no sign that it's stable. In the other limit, if its carbon can also become graphite with no barrier, which may be too easy, the precursor alone first goes on depositing at 175 °C in rev-vdW-DF2. Only bare C atoms and chains become graphite, so any other fragments can jam the face, and delay that by over 100 K.", "rev-vdW-DF2": 0.0, "r²SCAN+rVV10": 0.0, "optB88-vdW": 0.0, "RPBE": 0.0}, {"member": "B2H6", "note": "The precursor's carbon has no sink in the model's main runs, so any that stays shuts the face, and limits the growth by assumption. A lack of deposition by the precursor alone, or a window's upper end, is therefore no sign that it's stable. In the other limit, if its carbon can also become graphite with no barrier, which may be too easy, the precursor alone first goes on depositing at 175 °C in rev-vdW-DF2. Only bare C atoms and chains become graphite, so any other fragments can jam the face, and delay that by over 100 K.", "rev-vdW-DF2": 0.0, "r²SCAN+rVV10": 0.0, "optB88-vdW": 0.0, "RPBE": 0.0}, {"member": "CH3CH(CH3)OH", "note": "The precursor's carbon has no sink in the model's main runs, so any that stays shuts the face, and limits the growth by assumption. A lack of deposition by the precursor alone, or a window's upper end, is therefore no sign that it's stable. In the other limit, if its carbon can also become graphite with no barrier, which may be too easy, the precursor alone first goes on depositing at 175 °C in rev-vdW-DF2. Only bare C atoms and chains become graphite, so any other fragments can jam the face, and delay that by over 100 K.", "rev-vdW-DF2": 0.0, "r²SCAN+rVV10": 0.0, "optB88-vdW": 0.0, "RPBE": 0.0}, {"member": "CH3CH2I and then H2", "note": "The precursor's carbon has no sink in the model's main runs, so any that stays shuts the face, and limits the growth by assumption. A lack of deposition by the precursor alone, or a window's upper end, is therefore no sign that it's stable. In the other limit, if its carbon can also become graphite with no barrier, which may be too easy, the precursor alone first goes on depositing at 175 °C in rev-vdW-DF2. Only bare C atoms and chains become graphite, so any other fragments can jam the face, and delay that by over 100 K.", "rev-vdW-DF2": 0.0, "r²SCAN+rVV10": 125.0, "optB88-vdW": 0.0, "RPBE": 0.0}, {"member": "CH3CH2OH", "note": "The precursor's carbon has no sink in the model's main runs, so any that stays shuts the face, and limits the growth by assumption. A lack of deposition by the precursor alone, or a window's upper end, is therefore no sign that it's stable. In the other limit, if its carbon can also become graphite with no barrier, which may be too easy, the precursor alone first goes on depositing at 175 °C in rev-vdW-DF2. Only bare C atoms and chains become graphite, so any other fragments can jam the face, and delay that by over 100 K.", "rev-vdW-DF2": 0.0, "r²SCAN+rVV10": 0.0, "optB88-vdW": 0.0, "RPBE": 0.0}, {"member": "CH3OH", "note": "The precursor's carbon has no sink in the model's main runs, so any that stays shuts the face, and limits the growth by assumption. A lack of deposition by the precursor alone, or a window's upper end, is therefore no sign that it's stable. In the other limit, if its carbon can also become graphite with no barrier, which may be too easy, the precursor alone first goes on depositing at 175 °C in rev-vdW-DF2. Only bare C atoms and chains become graphite, so any other fragments can jam the face, and delay that by over 100 K.", "rev-vdW-DF2": 0.0, "r²SCAN+rVV10": 0.0, "optB88-vdW": 0.0, "RPBE": 0.0}, {"member": "H2", "note": "The precursor's carbon has no sink in the model's main runs, so any that stays shuts the face, and limits the growth by assumption. A lack of deposition by the precursor alone, or a window's upper end, is therefore no sign that it's stable. In the other limit, if its carbon can also become graphite with no barrier, which may be too easy, the precursor alone first goes on depositing at 175 °C in rev-vdW-DF2. Only bare C atoms and chains become graphite, so any other fragments can jam the face, and delay that by over 100 K.", "rev-vdW-DF2": 0.0, "r²SCAN+rVV10": 125.0, "optB88-vdW": 0.0, "RPBE": 0.0}, {"member": "H2O", "note": "With shared crowding, 0 K. The precursor's own deposition leaves 0 K of rev-vdW-DF2's window if its carbon can also become graphite with no barrier. At 350 °C rev-vdW-DF2 favours solid C after Ru(acac)3, by 0.81 eV an atom; and RuO2 after H2O, by 0.19 eV an atom. The model keeps such atoms on top, for another dose to remove, so a real film may be less pure, or that solid. The precursor's carbon has no sink in the model's main runs, so any that stays shuts the face, and limits the growth by assumption. A lack of deposition by the precursor alone, or a window's upper end, is therefore no sign that it's stable. In the other limit, if its carbon can also become graphite with no barrier, which may be too easy, the precursor alone first goes on depositing at 175 °C in rev-vdW-DF2. Only bare C atoms and chains become graphite, so any other fragments can jam the face, and delay that by over 100 K.", "rev-vdW-DF2": 150.0, "r²SCAN+rVV10": 125.0, "optB88-vdW": 125.0, "RPBE": 0.0}, {"member": "HCHO", "note": "The precursor's carbon has no sink in the model's main runs, so any that stays shuts the face, and limits the growth by assumption. A lack of deposition by the precursor alone, or a window's upper end, is therefore no sign that it's stable. In the other limit, if its carbon can also become graphite with no barrier, which may be too easy, the precursor alone first goes on depositing at 175 °C in rev-vdW-DF2. Only bare C atoms and chains become graphite, so any other fragments can jam the face, and delay that by over 100 K.", "rev-vdW-DF2": 0.0, "r²SCAN+rVV10": 0.0, "optB88-vdW": 0.0, "RPBE": 0.0}, {"member": "HCOOH", "note": "With shared crowding, 0 K. The precursor's own deposition leaves 0 K of rev-vdW-DF2's window if its carbon can also become graphite with no barrier. At 400 °C rev-vdW-DF2 favours solid C after Ru(acac)3, by 0.80 eV an atom. The model keeps such atoms on top, for another dose to remove, so a real film may be less pure, or that solid. The precursor's carbon has no sink in the model's main runs, so any that stays shuts the face, and limits the growth by assumption. A lack of deposition by the precursor alone, or a window's upper end, is therefore no sign that it's stable. In the other limit, if its carbon can also become graphite with no barrier, which may be too easy, the precursor alone first goes on depositing at 175 °C in rev-vdW-DF2. Only bare C atoms and chains become graphite, so any other fragments can jam the face, and delay that by over 100 K.", "rev-vdW-DF2": 50.0, "r²SCAN+rVV10": 25.0, "optB88-vdW": 75.0, "RPBE": 0.0}, {"member": "HI and then H2", "note": "The precursor's carbon has no sink in the model's main runs, so any that stays shuts the face, and limits the growth by assumption. A lack of deposition by the precursor alone, or a window's upper end, is therefore no sign that it's stable. In the other limit, if its carbon can also become graphite with no barrier, which may be too easy, the precursor alone first goes on depositing at 175 °C in rev-vdW-DF2. Only bare C atoms and chains become graphite, so any other fragments can jam the face, and delay that by over 100 K.", "rev-vdW-DF2": 0.0, "r²SCAN+rVV10": 125.0, "optB88-vdW": 0.0, "RPBE": 0.0}, {"member": "N2H4", "note": "With shared crowding, 0 K. The precursor's own deposition leaves 0 K of rev-vdW-DF2's window if its carbon can also become graphite with no barrier. At 350 °C rev-vdW-DF2 favours solid C after Ru(acac)3, by 0.81 eV an atom. The model keeps such atoms on top, for another dose to remove, so a real film may be less pure, or that solid. The precursor's carbon has no sink in the model's main runs, so any that stays shuts the face, and limits the growth by assumption. A lack of deposition by the precursor alone, or a window's upper end, is therefore no sign that it's stable. In the other limit, if its carbon can also become graphite with no barrier, which may be too easy, the precursor alone first goes on depositing at 175 °C in rev-vdW-DF2. Only bare C atoms and chains become graphite, so any other fragments can jam the face, and delay that by over 100 K.", "rev-vdW-DF2": 125.0, "r²SCAN+rVV10": 75.0, "optB88-vdW": 150.0, "RPBE": 0.0}, {"member": "N2O", "note": "With shared crowding, 0 K. The precursor's own deposition leaves 0 K of rev-vdW-DF2's window if its carbon can also become graphite with no barrier. At 350 °C rev-vdW-DF2 favours solid C after Ru(acac)3, by 0.81 eV an atom; and RuO2 after N2O, by 0.04 eV an atom. The model keeps such atoms on top, for another dose to remove, so a real film may be less pure, or that solid. The precursor's carbon has no sink in the model's main runs, so any that stays shuts the face, and limits the growth by assumption. A lack of deposition by the precursor alone, or a window's upper end, is therefore no sign that it's stable. In the other limit, if its carbon can also become graphite with no barrier, which may be too easy, the precursor alone first goes on depositing at 175 °C in rev-vdW-DF2. Only bare C atoms and chains become graphite, so any other fragments can jam the face, and delay that by over 100 K.", "rev-vdW-DF2": 125.0, "r²SCAN+rVV10": 100.0, "optB88-vdW": 125.0, "RPBE": 0.0}, {"member": "NH3", "note": "With shared crowding, 0 K. The precursor's own deposition leaves 0 K of rev-vdW-DF2's window if its carbon can also become graphite with no barrier. At 400 °C rev-vdW-DF2 favours solid C after Ru(acac)3, by 0.80 eV an atom. The model keeps such atoms on top, for another dose to remove, so a real film may be less pure, or that solid. The precursor's carbon has no sink in the model's main runs, so any that stays shuts the face, and limits the growth by assumption. A lack of deposition by the precursor alone, or a window's upper end, is therefore no sign that it's stable. In the other limit, if its carbon can also become graphite with no barrier, which may be too easy, the precursor alone first goes on depositing at 175 °C in rev-vdW-DF2. Only bare C atoms and chains become graphite, so any other fragments can jam the face, and delay that by over 100 K. At 325 °C in rev-vdW-DF2; 300 °C in optB88-vdW the cycles don't settle, but swing, and their mean is given. Such swings need the model's uniform layer, and may not be real.", "rev-vdW-DF2": 50.0, "r²SCAN+rVV10": 0.0, "optB88-vdW": 50.0, "RPBE": 0.0}, {"member": "NH3 and then H2", "note": "With shared crowding, 0 K. The precursor's own deposition leaves 0 K of rev-vdW-DF2's window if its carbon can also become graphite with no barrier. At 375 °C rev-vdW-DF2 favours solid C after Ru(acac)3, by 0.82 eV an atom. The model keeps such atoms on top, for another dose to remove, so a real film may be less pure, or that solid. The precursor's carbon has no sink in the model's main runs, so any that stays shuts the face, and limits the growth by assumption. A lack of deposition by the precursor alone, or a window's upper end, is therefore no sign that it's stable. In the other limit, if its carbon can also become graphite with no barrier, which may be too easy, the precursor alone first goes on depositing at 175 °C in rev-vdW-DF2. Only bare C atoms and chains become graphite, so any other fragments can jam the face, and delay that by over 100 K.", "rev-vdW-DF2": 75.0, "r²SCAN+rVV10": 125.0, "optB88-vdW": 75.0, "RPBE": 0.0}, {"member": "O2", "note": "With shared crowding, 0 K. The precursor's own deposition leaves 25 K of rev-vdW-DF2's window if its carbon can also become graphite with no barrier. At 300 °C rev-vdW-DF2 favours solid C after Ru(acac)3, by 0.80 eV an atom; and RuO2 after O2, by 0.68 eV an atom. The model keeps such atoms on top, for another dose to remove, so a real film may be less pure, or that solid. The precursor's carbon has no sink in the model's main runs, so any that stays shuts the face, and limits the growth by assumption. A lack of deposition by the precursor alone, or a window's upper end, is therefore no sign that it's stable. In the other limit, if its carbon can also become graphite with no barrier, which may be too easy, the precursor alone first goes on depositing at 175 °C in rev-vdW-DF2. Only bare C atoms and chains become graphite, so any other fragments can jam the face, and delay that by over 100 K. RuO2 leaves as fast as its vapour pressure in the model allows at 500 °C in RPBE. That rate is an upper bound, and the pressure can be several powers of ten off, so any etching, onset or end of growth there is unsure. Up to 400 °C the film is etched as RuO4 in only some functionals (350 to 400 °C in RPBE), so that may be their error.", "rev-vdW-DF2": 250.0, "r²SCAN+rVV10": 225.0, "optB88-vdW": 225.0, "RPBE": 0.0}, {"member": "O2 and then CH3OH", "note": "With shared crowding, 25 K. The precursor's own deposition leaves 0 K of rev-vdW-DF2's window if its carbon can also become graphite with no barrier. At 300 °C rev-vdW-DF2 favours solid C after Ru(acac)3, by 0.82 eV an atom; and RuO2 after O2, by 0.68 eV an atom; and C after CH3OH, by 0.35 eV an atom. The model keeps such atoms on top, for another dose to remove, so a real film may be less pure, or that solid. The precursor's carbon has no sink in the model's main runs, so any that stays shuts the face, and limits the growth by assumption. A lack of deposition by the precursor alone, or a window's upper end, is therefore no sign that it's stable. In the other limit, if its carbon can also become graphite with no barrier, which may be too easy, the precursor alone first goes on depositing at 175 °C in rev-vdW-DF2. Only bare C atoms and chains become graphite, so any other fragments can jam the face, and delay that by over 100 K. RuO2 leaves as fast as its vapour pressure in the model allows at 500 °C in RPBE. That rate is an upper bound, and the pressure can be several powers of ten off, so any etching, onset or end of growth there is unsure. Up to 400 °C the film is etched as RuO4 in only some functionals (325 to 400 °C in RPBE), so that may be their error.", "rev-vdW-DF2": 225.0, "r²SCAN+rVV10": 200.0, "optB88-vdW": 275.0, "RPBE": 0.0}, {"member": "O2 and then H2", "note": "With shared crowding, 125 K. The precursor's own deposition leaves 50 K of rev-vdW-DF2's window if its carbon can also become graphite with no barrier. At 275 °C rev-vdW-DF2 favours solid C after Ru(acac)3, by 0.83 eV an atom; and RuO2 after O2, by 0.70 eV an atom. The model keeps such atoms on top, for another dose to remove, so a real film may be less pure, or that solid. The precursor's carbon has no sink in the model's main runs, so any that stays shuts the face, and limits the growth by assumption. A lack of deposition by the precursor alone, or a window's upper end, is therefore no sign that it's stable. In the other limit, if its carbon can also become graphite with no barrier, which may be too easy, the precursor alone first goes on depositing at 175 °C in rev-vdW-DF2. Only bare C atoms and chains become graphite, so any other fragments can jam the face, and delay that by over 100 K. RuO2 leaves as fast as its vapour pressure in the model allows at 500 °C in RPBE. That rate is an upper bound, and the pressure can be several powers of ten off, so any etching, onset or end of growth there is unsure. Up to 400 °C the film is etched as RuO4 in only some functionals (350 to 400 °C in RPBE), so that may be their error.", "rev-vdW-DF2": 275.0, "r²SCAN+rVV10": 250.0, "optB88-vdW": 250.0, "RPBE": 0.0}, {"member": "O2 and then NH3", "note": "With shared crowding, 0 K. The precursor's own deposition leaves 50 K of rev-vdW-DF2's window if its carbon can also become graphite with no barrier. At 275 °C rev-vdW-DF2 favours solid C after Ru(acac)3, by 0.81 eV an atom; and RuO2 after O2, by 0.70 eV an atom; and RuO2 after NH3, by 0.45 eV an atom. The model keeps such atoms on top, for another dose to remove, so a real film may be less pure, or that solid. The precursor's carbon has no sink in the model's main runs, so any that stays shuts the face, and limits the growth by assumption. A lack of deposition by the precursor alone, or a window's upper end, is therefore no sign that it's stable. In the other limit, if its carbon can also become graphite with no barrier, which may be too easy, the precursor alone first goes on depositing at 175 °C in rev-vdW-DF2. Only bare C atoms and chains become graphite, so any other fragments can jam the face, and delay that by over 100 K. RuO2 leaves as fast as its vapour pressure in the model allows at 500 °C in RPBE. That rate is an upper bound, and the pressure can be several powers of ten off, so any etching, onset or end of growth there is unsure. Up to 400 °C the film is etched as RuO4 in only some functionals (350 to 400 °C in RPBE), so that may be their error.", "rev-vdW-DF2": 275.0, "r²SCAN+rVV10": 225.0, "optB88-vdW": 225.0, "RPBE": 0.0}, {"member": "O3", "note": "With shared crowding, 0 K. The precursor's own deposition leaves 25 K of rev-vdW-DF2's window if its carbon can also become graphite with no barrier. At 300 °C rev-vdW-DF2 favours solid C after Ru(acac)3, by 0.80 eV an atom; and RuO2 after O3, by 0.80 eV an atom. The model keeps such atoms on top, for another dose to remove, so a real film may be less pure, or that solid. The precursor's carbon has no sink in the model's main runs, so any that stays shuts the face, and limits the growth by assumption. A lack of deposition by the precursor alone, or a window's upper end, is therefore no sign that it's stable. In the other limit, if its carbon can also become graphite with no barrier, which may be too easy, the precursor alone first goes on depositing at 175 °C in rev-vdW-DF2. Only bare C atoms and chains become graphite, so any other fragments can jam the face, and delay that by over 100 K. Up to 400 °C the film is etched as RuO4 in only some functionals (350 to 400 °C in RPBE), so that may be their error.", "rev-vdW-DF2": 250.0, "r²SCAN+rVV10": 225.0, "optB88-vdW": 225.0, "RPBE": 0.0}, {"member": "O3 and then H2", "note": "With shared crowding, 100 K. The precursor's own deposition leaves 50 K of rev-vdW-DF2's window if its carbon can also become graphite with no barrier. At 275 °C rev-vdW-DF2 favours solid C after Ru(acac)3, by 0.83 eV an atom; and RuO2 after O3, by 0.82 eV an atom. The model keeps such atoms on top, for another dose to remove, so a real film may be less pure, or that solid. The precursor's carbon has no sink in the model's main runs, so any that stays shuts the face, and limits the growth by assumption. A lack of deposition by the precursor alone, or a window's upper end, is therefore no sign that it's stable. In the other limit, if its carbon can also become graphite with no barrier, which may be too easy, the precursor alone first goes on depositing at 175 °C in rev-vdW-DF2. Only bare C atoms and chains become graphite, so any other fragments can jam the face, and delay that by over 100 K. Up to 400 °C the film is etched as RuO4 in only some functionals (350 to 400 °C in RPBE), so that may be their error.", "rev-vdW-DF2": 275.0, "r²SCAN+rVV10": 250.0, "optB88-vdW": 250.0, "RPBE": 0.0}, {"member": "Si2H6", "note": "The precursor's carbon has no sink in the model's main runs, so any that stays shuts the face, and limits the growth by assumption. A lack of deposition by the precursor alone, or a window's upper end, is therefore no sign that it's stable. In the other limit, if its carbon can also become graphite with no barrier, which may be too easy, the precursor alone first goes on depositing at 175 °C in rev-vdW-DF2. Only bare C atoms and chains become graphite, so any other fragments can jam the face, and delay that by over 100 K.", "rev-vdW-DF2": 0.0, "r²SCAN+rVV10": 0.0, "optB88-vdW": 0.0, "RPBE": 0.0}, {"member": "SiH(CH3)3", "note": "The precursor's carbon has no sink in the model's main runs, so any that stays shuts the face, and limits the growth by assumption. A lack of deposition by the precursor alone, or a window's upper end, is therefore no sign that it's stable. In the other limit, if its carbon can also become graphite with no barrier, which may be too easy, the precursor alone first goes on depositing at 175 °C in rev-vdW-DF2. Only bare C atoms and chains become graphite, so any other fragments can jam the face, and delay that by over 100 K.", "rev-vdW-DF2": 0.0, "r²SCAN+rVV10": 0.0, "optB88-vdW": 0.0, "RPBE": 0.0}, {"member": "SiH4", "note": "The precursor's carbon has no sink in the model's main runs, so any that stays shuts the face, and limits the growth by assumption. A lack of deposition by the precursor alone, or a window's upper end, is therefore no sign that it's stable. In the other limit, if its carbon can also become graphite with no barrier, which may be too easy, the precursor alone first goes on depositing at 175 °C in rev-vdW-DF2. Only bare C atoms and chains become graphite, so any other fragments can jam the face, and delay that by over 100 K.", "rev-vdW-DF2": 0.0, "r²SCAN+rVV10": 0.0, "optB88-vdW": 0.0, "RPBE": 0.0}, {"member": "Zn(C2H5)2", "note": "The precursor's carbon has no sink in the model's main runs, so any that stays shuts the face, and limits the growth by assumption. A lack of deposition by the precursor alone, or a window's upper end, is therefore no sign that it's stable. In the other limit, if its carbon can also become graphite with no barrier, which may be too easy, the precursor alone first goes on depositing at 175 °C in rev-vdW-DF2. Only bare C atoms and chains become graphite, so any other fragments can jam the face, and delay that by over 100 K. In r²SCAN+rVV10 the equations couldn't be integrated at some temperatures up to 400 °C, which count as giving no growth. Zn leaves as fast as its vapour pressure in the model allows at 50 to 100 °C in rev-vdW-DF2; 200 to 275 and 325 to 650 °C in r²SCAN+rVV10. That rate is an upper bound, and the pressure can be several powers of ten off, so any etching, onset or end of growth there is unsure.", "rev-vdW-DF2": 0.0, "r²SCAN+rVV10": 0.0, "optB88-vdW": 0.0, "RPBE": 0.0}, {"member": "chd", "note": "The precursor's carbon has no sink in the model's main runs, so any that stays shuts the face, and limits the growth by assumption. A lack of deposition by the precursor alone, or a window's upper end, is therefore no sign that it's stable. In the other limit, if its carbon can also become graphite with no barrier, which may be too easy, the precursor alone first goes on depositing at 175 °C in rev-vdW-DF2. Only bare C atoms and chains become graphite, so any other fragments can jam the face, and delay that by over 100 K.", "rev-vdW-DF2": 0.0, "r²SCAN+rVV10": 0.0, "optB88-vdW": 0.0, "RPBE": 0.0}], "agreement": {"margin": 25.0, "all methods but RPBE": {"on_each_member's_sign": {"agree": 10, "disagree": 0, "too_close_to_tell": 19}, "on_each_pair's_order": {"agree": 200, "disagree": 11, "too_close_to_tell": 195}}, "all methods": {"on_each_member's_sign": {"agree": 0, "disagree": 0, "too_close_to_tell": 29}, "on_each_pair's_order": {"agree": 0, "disagree": 11, "too_close_to_tell": 395}}, "r²SCAN+rVV10 against rev-vdW-DF2": {"on_each_member's_sign": {"agree": 10, "disagree": 0, "too_close_to_tell": 19}, "on_each_pair's_order": {"agree": 202, "disagree": 10, "too_close_to_tell": 194}, "mean_difference": 2.59, "mean_absolute_difference_as_percent_of_the_mean_size": 36.5, "mean_absolute_difference_in_changes_between_members_as_percent_of_their_mean_size": 41.2}, "optB88-vdW against rev-vdW-DF2": {"on_each_member's_sign": {"agree": 12, "disagree": 0, "too_close_to_tell": 17}, "on_each_pair's_order": {"agree": 249, "disagree": 1, "too_close_to_tell": 156}, "mean_difference": -2.59, "mean_absolute_difference_as_percent_of_the_mean_size": 12.9, "mean_absolute_difference_in_changes_between_members_as_percent_of_their_mean_size": 15.8}, "RPBE against rev-vdW-DF2": {"on_each_member's_sign": {"agree": 0, "disagree": 0, "too_close_to_tell": 29}, "on_each_pair's_order": {"agree": 0, "disagree": 0, "too_close_to_tell": 406}, "mean_difference": -73.3, "mean_absolute_difference_as_percent_of_the_mean_size": 100.0, "mean_absolute_difference_in_changes_between_members_as_percent_of_their_mean_size": 100.0}}}]}